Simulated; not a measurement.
{"material": "Pm-3m TaIr₃(100) on I-4 ZnAl₂Se₄(100)", "family": "metals on semiconductors and insulators", "design": {"substrate": "ZnAl2Se4", "film": "TaIr3", "fit": 1}, "method": "One abrupt interface between two stoichiometric slabs in vacuum, at 0 K, with the film strained to the substrate. Indices are on the axes of each space group's standard setting. Each crystal was relaxed beforehand in r²SCAN+rVV10 in VASP. The learned potential PET-MAD ranked its faces and endings, and with D3 chose the arrangement, and but for magnetic metals and some other magnets set the film's thinning and inner displacements and each slab's far face, which DFT holds as they are. r²SCAN+rVV10 in our DFT code (PAW, 480 eV, dipole correction) relaxed up to 6 Å on each side of the interface, and the same atoms of each slab alone, for up to three pairs of endings. The values are those of the pair with the highest work of separation less the cost of its two cuts, which is the potential's less what the bare slabs gain in DFT. Band edges are those of the unstrained bulk crystals in HSE06, plus any spin–orbit shift from r²SCAN in VASP, lined up by the atoms' potentials in each slab's middle, and followed to the interface along any field there.", "check_against_measurements": {"summary": "The barriers were compared with published measurements on 249 pairs, whatever face was measured and with a pair's two barriers related by its measured gap, and were 0.45 eV off for electrons and 0.53 for holes (root mean square), with the largest misses on wide gaps. Their differences between two substrates under one metal beat predicting none, though for electrons only narrowly without the gaps of over 5 eV, but those between two metals on one substrate didn't: they were 0.44 eV off against 0.38, though 70% of those measured at 0.2 eV or more had the right sign. The works were compared with those of 62 pairs, mostly from liquid drops on ceramics or glass and then raised by 28% (the median by which the solid metals' calculated surface energies exceed their liquids' measured surface tensions), and were 0.76 J/m² too high on average, most of all on nitrides, SiC and diamond, and their differences were worse than predicting none (1.04 against 0.54 J/m²). The dipole is unchecked. Where two metals' barriers were calculated to differ by 0.65 eV or more, the measured difference was typically a third of that, so a ranking of metals is the calculation's, and may not hold in real contacts. The 25 electron barriers that were calculated at 0.6 eV or less, with 1.5 eV or more for holes, were 0.5 eV too low on average. About a fifth of the library was added after this comparison: most of its magnets, ordered alloys and semimetals, every crystal of over 24 atoms, and those with Pr, Nd or a noble gas. Eleven electron barriers with those metals, seven of them Cr's, were then 0.77 eV off, or 0.43 without Cr on BN, which was 2.2 eV too low. Three more were stopped unfinished.", "properties": {"electron barrier": {"bar": "missed, with an error in a change of substrate of 0.63 eV, against a bar of 0.40 and 1.31 for predicting no change", "least_change_taken_as_resolved": "0.65 eV"}, "hole barrier": {"bar": "missed, with an error in a change of substrate of 0.80 eV, against a bar of 0.40 and 1.71 for predicting no change", "least_change_taken_as_resolved": "0.8 eV"}}, "failed": {"a barrier's change between two metals on one substrate": "an error of 0.44 eV, against a bar of 0.40 and 0.38 for predicting no change", "work of separation": "an error in a change of 1.04 J/m², against a bar of 0.45 and 0.54 for predicting no change"}}, "known_limit": "Against measurements of liquid metals on crystals with a gap, this method's works of separation did worse than predicting no change. They are those of ideal, clean faces, and can be many times the measured ones, above all on diamond, SiC and nitrides. Our DFT code often warns that a k-mesh, which is shifted off Γ, lacks the crystal's symmetry. For 107 bulk crystals with that warning, the HSE06 gaps were within 0.1 eV of VASP's. Its effect on the slabs is untested.", "warnings": ["Nothing tests how far the two crystals would react in time, or whether this interface could be grown. Other faces, endings or oxygen contents can give very different values."], "caution": "Some of these results are doubtful; see the notes after them.", "substrate": {"formula": "ZnAl2Se4", "space_group": "I-4", "lattice_lengths_A": [5.543, 5.543, 10.852], "face": "(100)", "cells_in_the_ending": 1, "outer_planes_before_relaxing": "Se₂, ZnAl₂ at 1.5 Å, Se₄ at 2.8 Å (the cut goes through a plane of Se₄, and leaves it partly filled, with Se₂)", "on_the_relaxed_bare_face": "each element's outermost atom lies at a depth of 0.0 Å for Se, 1.3 Å for Al and 1.8 Å for Zn", "hse06_gap_eV": 3.23, "r2scan_rvv10_gap_without_spin_orbit_coupling_eV": 2.89, "spin_orbit_coupling_included": true, "bare_ionisation_energy_eV": 7.28, "bare_electron_affinity_eV": 4.05}, "film": {"formula": "TaIr3", "space_group": "Pm-3m", "lattice_lengths_A": [3.886, 3.886, 3.886], "face": "(100)", "cells_in_the_ending": 1, "outer_planes_before_relaxing": "Ir₂, TaIr at 1.9 Å", "on_the_relaxed_bare_face": "each element's outermost atom lies at a depth of 0.0 Å for Ir and 1.8 Å for Ta", "note": "The lattice lengths are the unstrained crystal's, and the bare levels the strained film's.", "bare_work_function_eV": 5.02}, "fit": "4 cells of TaIr₃(100) on 1 of ZnAl₂Se₄(100), with [011] along [010], in 60.2 Å² and 97 atoms; the film is strained by +0.9% and −1.3% in the plane and +0.3% along its normal", "values": {"electron_barrier_eV": 2.01, "hole_barrier_eV": 1.22, "work_of_separation_J_per_m2": 2.48, "shortest_distance_across_A": 2.39, "interface_dipole_eV": -1.04}, "standard_errors": {}, "definitions": {"electron_barrier_eV": "The substrate's conduction edge less the Fermi level.", "hole_barrier_eV": "The Fermi level less the substrate's valence edge.", "work_of_separation_J_per_m2": "The energy to part the interface into two relaxed slabs, with the film still strained.", "shortest_distance_across_A": "The shortest distance between an atom of the substrate and one of the film.", "interface_dipole_eV": "How far joining raises the film's levels against the substrate's, from where a common vacuum level puts them."}, "search": ["the learned potential PET-MAD, with D3's dispersion, relaxed 32 placings of 2 pairs of endings, and has a work of separation of 2.37 J/m² for this one", "ZnAl₂Se₄ ends, before relaxing and in one cell of its face, in Se₂, ZnAl₂ at 1.5 Å, Se₄ at 2.8 Å (the cut goes through a plane of Se₄, and leaves it partly filled, with Se₂)", "TaIr₃ ends, before relaxing and in one cell of its face, in Ir₂, TaIr at 1.9 Å"], "other_endings": ["in the same DFT with TaIr₃ ending in TaIr, Ir₂ at 1.9 Å, which ranks 0.18 J/m² behind: electron barrier 1.76 eV, hole barrier 1.46 eV, dipole −0.68 eV and work of separation 2.29 J/m², with a bare work function of 5.14 eV for TaIr₃ and Ir–Se nearest across (its joined cell's furthest atom, of Zn, moved 3.68 Å; less sure, for a rearranged joined cell and the start of a reaction or of mixing)"], "bonding": "shortest distance across 2.39 Å (Ir–Se, the film's atom first); contacts within 1.17 times their covalent radii and 0.7 Å of both atoms' shortest: Ir–Se 13.3 per nm² at 2.39–2.62 Å, Ir–Al 8.3 per nm² at 2.51–2.89 Å, Ir–Zn 6.6 per nm² at 2.55–3.02 Å", "structure": {"cell_A": [[5.543, 0.0, 0.0], [0.0, 10.852, 0.0], [0.0, 0.0, 43.2]], "symbols": "Se Se Zn Al Al Se Se Se Se Zn Al Al Se Se Se Se Zn Al Al Se Se Se Se Zn Al Al Se Se Se Se Zn Al Al Se Se Se Se Zn Al Al Se Se Se Se Zn Al Al Se Se Ta Ir Ir Ir Ta Ir Ir Ir Ta Ir Ir Ir Ta Ir Ir Ir Ta Ir Ir Ir Ta Ir Ir Ir Ta Ir Ir Ir Ta Ir Ir Ir Ta Ir Ir Ir Ta Ir Ir Ir Ta Ir Ir Ir Ta Ir Ir Ir", "substrate_atoms": 49, "positions_from_the_learned_potential_A": [[1.46, 1.28, 6.53], [4.11, 4.14, 6.64], [0.35, 0.46, 8.36], [5.17, 4.98, 8.46], [2.74, 2.65, 7.87], [4.13, 6.88, 9.41], [1.45, 9.42, 9.47], [1.42, 3.95, 9.53], [4.1, 1.47, 9.56], [2.76, 5.45, 10.91], [2.79, 10.84, 10.88], [0.01, 8.15, 10.9], [1.37, 1.41, 12.21], [4.23, 3.99, 12.26], [4.08, 9.42, 12.3], [1.4, 6.86, 12.36], [0.0, 0.0, 13.67], [5.54, 5.43, 13.67], [2.77, 2.71, 13.67], [4.14, 6.86, 14.98], [1.46, 9.42, 15.04], [1.31, 3.99, 15.07], [4.17, 1.43, 15.13], [2.77, 5.43, 16.44], [2.77, 0.0, 16.44], [0.0, 8.14, 16.44], [1.37, 1.43, 17.75], [4.23, 3.99, 17.81], [4.08, 9.42, 17.84], [1.4, 6.86, 17.9], [0.0, 0.0, 19.21], [0.0, 5.43, 19.21], [2.77, 2.71, 19.21], [4.1, 6.83, 20.52], [1.4, 9.34, 20.5], [1.32, 4.01, 20.64], [4.21, 1.42, 20.65], [2.71, 5.47, 22.06], [2.78, 10.75, 21.84], [5.48, 8.13, 21.96], [1.57, 1.32, 23.21], [4.44, 4.35, 23.38], [4.03, 9.4, 23.32], [1.2, 6.94, 23.62], [2.09, 8.85, 25.16], [4.77, 6.13, 25.26], [3.34, 2.42, 24.23], [1.75, 3.76, 25.5], [4.76, 0.8, 25.45], [4.69, 9.0, 36.67], [1.92, 9.0, 36.67], [0.53, 7.64, 34.79], [0.53, 10.35, 34.79], [4.69, 9.0, 32.78], [1.92, 9.0, 32.83], [0.54, 7.65, 30.9], [0.53, 10.36, 30.88], [4.7, 8.99, 28.84], [1.95, 9.0, 28.93], [0.53, 7.65, 27.02], [0.61, 10.31, 27.01], [4.69, 3.58, 36.67], [1.92, 3.57, 36.67], [0.53, 2.22, 34.79], [0.53, 4.93, 34.79], [4.69, 3.57, 32.78], [1.92, 3.57, 32.83], [0.53, 2.21, 30.88], [0.53, 4.93, 30.89], [4.66, 3.55, 28.88], [1.92, 3.55, 28.94], [0.53, 2.23, 27.01], [0.46, 4.96, 27.11], [1.92, 0.86, 36.67], [4.69, 0.86, 36.67], [3.31, 10.35, 34.79], [3.3, 2.22, 34.79], [1.92, 0.86, 32.78], [4.69, 0.86, 32.83], [3.31, 10.35, 30.89], [3.3, 2.21, 30.89], [1.92, 0.86, 28.84], [4.69, 0.85, 28.89], [3.3, 10.33, 27.0], [3.3, 2.23, 26.95], [1.92, 6.29, 36.67], [4.69, 6.28, 36.67], [3.31, 4.93, 34.79], [3.3, 7.64, 34.79], [1.92, 6.29, 32.78], [4.69, 6.29, 32.83], [3.3, 4.93, 30.9], [3.3, 7.65, 30.91], [1.93, 6.32, 28.86], [4.69, 6.29, 28.96], [3.29, 4.96, 27.06], [3.35, 7.62, 27.02]], "relaxed_positions_A": [[1.46, 1.28, 6.53], [4.11, 4.14, 6.64], [0.35, 0.46, 8.36], [5.17, 4.98, 8.46], [2.74, 2.65, 7.87], [4.13, 6.88, 9.41], [1.45, 9.42, 9.47], [1.42, 3.95, 9.53], [4.1, 1.47, 9.56], [2.76, 5.45, 10.91], [2.79, 10.84, 10.88], [0.01, 8.15, 10.9], [1.37, 1.41, 12.21], [4.23, 3.99, 12.26], [4.08, 9.42, 12.3], [1.4, 6.86, 12.36], [0.0, 0.0, 13.67], [5.54, 5.43, 13.67], [2.77, 2.71, 13.67], [4.14, 6.86, 14.98], [1.46, 9.42, 15.04], [1.31, 3.99, 15.07], [4.17, 1.43, 15.13], [2.77, 5.43, 16.44], [2.77, 0.0, 16.44], [0.0, 8.14, 16.44], [1.37, 1.43, 17.75], [4.23, 3.99, 17.81], [4.08, 9.42, 17.84], [1.4, 6.86, 17.9], [0.0, 0.0, 19.21], [0.0, 5.43, 19.21], [2.77, 2.71, 19.21], [4.1, 6.84, 20.51], [1.39, 9.32, 20.48], [1.31, 4.01, 20.65], [4.21, 1.43, 20.65], [2.74, 5.45, 22.05], [2.75, 10.76, 21.81], [5.47, 8.14, 21.96], [1.53, 1.31, 23.2], [4.45, 4.36, 23.42], [4.03, 9.44, 23.29], [1.17, 6.94, 23.62], [2.23, 8.76, 25.1], [4.77, 6.1, 25.35], [3.33, 2.4, 24.18], [1.78, 3.73, 25.55], [4.75, 0.81, 25.5], [4.7, 8.99, 36.73], [1.93, 8.98, 36.73], [0.54, 7.63, 34.84], [0.54, 10.34, 34.84], [4.7, 8.99, 32.83], [1.93, 8.99, 32.88], [0.54, 7.63, 30.95], [0.54, 10.34, 30.94], [4.71, 8.98, 28.88], [1.95, 9.0, 28.99], [0.56, 7.64, 27.09], [0.57, 10.3, 27.09], [4.7, 3.56, 36.73], [1.93, 3.56, 36.73], [0.54, 2.2, 34.84], [0.54, 4.92, 34.84], [4.7, 3.56, 32.83], [1.93, 3.56, 32.88], [0.54, 2.2, 30.94], [0.54, 4.92, 30.95], [4.67, 3.56, 28.92], [1.93, 3.53, 29.02], [0.52, 2.22, 27.1], [0.51, 4.95, 27.16], [1.93, 0.85, 36.73], [4.7, 0.84, 36.73], [3.31, 10.34, 34.84], [3.31, 2.2, 34.84], [1.92, 0.85, 32.83], [4.7, 0.85, 32.88], [3.31, 10.34, 30.94], [3.31, 2.2, 30.95], [1.92, 0.83, 28.88], [4.68, 0.85, 28.98], [3.31, 10.31, 27.06], [3.3, 2.22, 27.06], [1.93, 6.28, 36.73], [4.7, 6.27, 36.73], [3.31, 4.92, 34.84], [3.31, 7.63, 34.84], [1.92, 6.27, 32.83], [4.7, 6.27, 32.88], [3.31, 4.92, 30.95], [3.31, 7.63, 30.96], [1.93, 6.3, 28.91], [4.7, 6.28, 29.01], [3.28, 4.94, 27.12], [3.35, 7.62, 27.08]], "largest_force_eV_per_A": 0.029}, "notes_on_the_results": {"warnings": ["ZnAl₂Se₄'s bare levels, and so the dipole, are those of its partly filled plane, and may be far from a real surface's. So may the line-up, where the crystals hardly bond.", "The joined cell has rearranged, moving an atom of Zn in ZnAl₂Se₄ by 3.1 Å, and another search could end elsewhere.", "The crystals have begun to react or mix, and the values include that. These atoms have lost at least half of their shortest bonds to their own crystal, and are bonded to the other: 1 Se of ZnAl₂Se₄ (from Al to Ir) and 1 Se of ZnAl₂Se₄ (from Zn to Ir)."]}, "run_times": ["structure search with the learned potential PET-MAD and D3 (97 atoms): 297 s on 16 vCPUs (AMD EPYC).", "r²SCAN+rVV10 potentials and edges of a bulk crystal in our DFT code (7 atoms): 7 s on 16 vCPUs (AMD EPYC).", "HSE06 band edges of a bulk crystal in our DFT code (7 atoms): 12 s on 16 vCPUs (AMD EPYC).", "r²SCAN+rVV10 relaxation of a slab in our DFT code, 5 runs (48 to 97 atoms): 32 to 856 s each on 16 vCPUs (AMD EPYC, Intel Xeon).", "r²SCAN+rVV10 single point of a slab in our DFT code, 5 runs (48 to 97 atoms): 38 to 550 s each on 16 vCPUs (AMD EPYC, Intel Xeon)."]}